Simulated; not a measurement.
{"formula": "Sr2As2S5", "space_group": "Pca2_1", "property": "band gap", "method": {"name": "HSE06, without phonons or spin–orbit coupling, but for the values that name the coupling", "program": "dft", "known_error": "In our tests on 150 semiconductors to which it gave 1 to 4 eV, HSE06 missed the measured gap by 0.3 eV on average, and was up to about 1 eV too narrow in ionic ones."}, "notes": ["HSE06's band edges were sought on its k-mesh, at points where the ground state's bands lie at or near their edges, and where its own levels pointed to a narrower gap. So a place that symmetry doesn't fix is usually taken from those bands, and is only rough.", "Coordinates of k are in the reciprocal axes of the conventional cell."], "values": {"band_gap_eV": 2.02, "gap_type": "direct", "valence_top_at": "near k = (0, 0.5, 0.47)", "conduction_bottom_at": "near k = (0, 0.5, 0.47)", "least_direct_gap_eV": 2.02, "band_gap_with_spin_orbit_eV": 2.01}, "structure": {"cell": {"a": 17.087, "b": 8.996, "c": 11.621}, "sites": [["Sr", "4a", 0.0715, 0.0009, 0], ["Sr", "4a", 0.0789, 0.5026, 0.011], ["Sr", "4a", 0.1762, 0.4969, 0.3403], ["Sr", "4a", 0.1791, 0.9807, 0.3508], ["As", "4a", 0.0043, 0.7191, 0.2725], ["As", "4a", 0.1267, 0.1355, 0.6564], ["As", "4a", 0.1292, 0.7619, 0.7003], ["As", "4a", 0.2415, 0.266, 0.0781], ["S", "4a", 0.0002, 0.4735, 0.2668], ["S", "4a", 0.038, 0.9464, 0.7334], ["S", "4a", 0.0483, 0.7496, 0.4529], ["S", "4a", 0.0726, 0.1985, 0.4874], ["S", "4a", 0.1164, 0.7608, 0.1765], ["S", "4a", 0.133, 0.2266, 0.177], ["S", "4a", 0.1838, 0.7486, 0.8754], ["S", "4a", 0.1969, 0.2373, 0.8963], ["S", "4a", 0.2129, 0.9378, 0.6138], ["S", "4a", 0.2443, 0.508, 0.5896]], "relaxed_in": "r²SCAN", "starting_structure": "a guess, made by putting other elements into another crystal's structure, and relaxing or resizing it with learned potentials"}, "ground_state": {"method": "r²SCAN", "program": "dft", "energy_above_hull_meV_per_atom": 0, "band_gap_eV": 1.56, "magnetic_order": "none"}, "notes_on_the_results": {"notes": ["The gap with spin–orbit coupling is HSE06's, less the 0.01 eV that the coupling takes from the gap in r²SCAN on this structure."]}, "run_times": {"this_property": ["HSE06 single point with band energies (72 atoms, 4 k-points, bands at 3 k-points): 4.0 min on 32 vCPUs (Intel Xeon).", "r²SCAN+SOC single point with band energies (72 atoms, 8 k-points, with a search for the band edges over many further k-points): 19 min on 16 vCPUs (AMD EPYC).", "Together these used 7.3 vCPU-hours.", "Of these, the runs added for a study of the band edges with spin–orbit coupling (methods run: r²SCAN+SOC) used 5.2 vCPU-hours.", "A calculation may also rest on runs that weren't added for it."]}}